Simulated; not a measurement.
{"material": "Pca2₁ Bi₂WO₆(010) on Fd-3m Ge(100)", "family": "junctions of semiconductors and insulators", "design": {"substrate": "Ge", "film": "Bi2WO6", "fit": 1}, "method": "Our DFT code. r²SCAN+rVV10 with PAW at 480 eV and a dipole correction, on two stoichiometric slabs that meet at one interface, in vacuum. A metal's slab is about 12 Å thick, and another's about 18 to 22 Å, or less in the densest crystals. The learned potential PET-MAD, with D3, thins the strained film, relaxes each slab's far face, and searches the placings of a few stored endings. It moves a magnetic metal, and some other magnets, only as a whole, and those thin as a usual metal does. For up to three pairs of endings, DFT then relaxes up to 6 Å on each side of the interface, with the rest of the film rigid, and the same atoms of each slab alone. The values are those of the pair with the highest work of separation less the cost of its two cuts, which is the potential's less what the bare slabs gain in DFT. Band edges are the unstrained bulk crystals' in HSE06, plus spin–orbit shifts from r²SCAN in VASP where an element is as heavy as Cu (in a magnet, only with Se, Br, Te or I). They are lined up by the atoms' potentials in each slab's middle, and followed to the interface along any field there. Where a metal's carriers enter r²SCAN's own bands, they are read just behind the relaxed atoms. The crystals were relaxed once beforehand in VASP's r²SCAN+rVV10, and PET-MAD ranked their faces.", "check_against_measurements": {"summary": "The valence offsets were compared with published measurements on 103 pairs, whatever face was measured, and the conduction offsets on 40, many of them derived from measured gaps. They were 0.91 and 0.93 eV off (root mean square). Half of the valence offsets were within 0.38 eV, but 19 missed by over 1 eV, and the worst by 3.9 eV. Sorted afterwards, those with a face that is said to be made neutral by a partly filled plane, or with a warning of a field, did no better than predicting no change, and those with a gap of over 6 eV were about 1.2 eV off. The work and the dipole are unchecked. About a fifth of the library was added after this comparison: most of its magnets, ordered alloys and semimetals, every crystal of over 24 atoms, and those with Pr, Nd or a noble gas.", "properties": {"valence offset": {"bar": "missed, with a mean error in a change of 0.92 eV, against a bar of 0.35 and 1.76 for predicting no change", "least_change_taken_as_resolved": "0.95 eV"}, "conduction offset": {"bar": "missed, with a mean error in a change of 0.70 eV, against a bar of 0.35 and 1.42 for predicting no change", "least_change_taken_as_resolved": "0.95 eV"}}}, "known_limit": "Our DFT code often warns that a k-mesh, which is shifted off Γ, lacks the crystal's symmetry. For 107 bulk crystals with that warning, the HSE06 gaps were within 0.1 eV of VASP's. Its effect on the slabs is untested.", "no_result": "The band edges of bulk Bi₂WO₆ couldn't be calculated, so no DFT was run on the interface. The electrons did not reach self-consistency.", "run_times": ["structure search with the learned potential PET-MAD and D3 (108 atoms): 268 s on 16 vCPUs (Intel Xeon).", "r²SCAN+rVV10 potentials and edges of a bulk crystal in our DFT code, 2 runs (2 to 36 atoms): 3 to 12 s each on 16 vCPUs (AMD EPYC).", "HSE06 band edges of a bulk crystal in our DFT code (2 atoms): 4 s on 16 vCPUs (AMD EPYC).", "HSE06 band edges of a bulk crystal in our DFT code (36 atoms): 23 s on 60 vCPUs (AMD EPYC)."]}